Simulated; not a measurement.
{"property": "nucleation of a metal on a surface: a small cluster, flat against heaped", "metal": "Ti", "atoms": 3, "substrate": "Mo(110)", "series": ["Ti clusters on Mo(110), by the number of atoms", "Clusters of 3 atoms on Mo(110), by the metal", "Clusters of 3 Ti atoms, by the substrate"], "slab": "The slab was cut from the bulk crystal, and its lowest 48 atoms are held. Its cell has 96 atoms.", "method": "Plane-wave PAW DFT, with a dipole correction, a 3×3 k-mesh and 0.15 eV of Gaussian smearing, from which the energies are extrapolated to none. r²SCAN+rVV10 (cutoff 450 eV) chose the structures. RPBE (420 eV) and PBEsol (420 eV) relaxed those again wherever they give a value, with no wider search. Each of these has its own lattice constant. In the DFT code each final energy had a search for lower electronic states with collinear spins, which doesn't try every magnetic order. There is no spin–orbit, zero-point or thermal term, and no vibrations were calculated. The free atom is in each method's lowest state, which needn't be the real atom's.", "search": "The learned potentials PET-MAD-S v1.6.0 and PET-OMat-S v1.0.0 (with D3) relaxed 200 random, grown and altered starts, and any that split or came within 4.3 Å of its periodic image was dropped. r²SCAN+rVV10 at 450 eV on a 2×2 k-mesh shifted off Γ began to relax 6 of their low structures, and went on with 4, of which 1 had the full settings. A potential also chose some of the relaxations' steps, but every structure here ends on DFT's own forces (at most 0.06 eV/Å, or 0.08 in the other relaxed methods).", "definitions": "A cluster is heaped if an atom sits on top of others, or stands over 1.2 Å above one and clearly further from the slab, so an upright one counts. Any other is called flat, and can be tilted, puckered or even three-dimensional. Either may be a saddle. One under which a bond of the slab has parted counts apart, as reacted. Reactions, alloying and defects weren't searched for. But for their difference, the energies are of the lower of flat and heaped, and a positive binding is a gain.", "known_errors": "This method missed our own marks against measurements. In r²SCAN+rVV10, dimers' binding on metals had a median error of 47% (0.09 eV; always guessing the measured median gives 34%), too strong in 6 of 14, with the right sign in 10 of 11 changes over 0.1 eV. Lone atoms' binding, nearly all on metals, had a median error of 26% (0.53 eV; always guessing the measured median gives 15%), too strong in 21 of 26, with the right sign in 48 of 62 changes over 0.1 eV. Whether the flat cluster of six is the lower gave the observed wetting in 50 of 59 pairs, and wrongly said 'wets' in 9 and 'does not wet' in 0, while guessing that metals alone are wetted gets 50. No nitride, silica or passivated face was among these. A search of twice the effort from another seed, on 25 random pairs of this sort, ended over 0.1 eV lower for 8 of 129 structures and as much higher for 1 (by at most 1.2 eV, or 11% of that one's binding against free atoms). It found 6 forms that the first hadn't, and missed 3. With a denser mesh (and a metal one layer thicker) or a wider sheet, the binding per atom of 12 clusters of four against free atoms moved by at most 0.09 eV (2%). Heaped less flat moved by at most 0.11 eV (10% of its mean size), but for one case whose new search missed the lowest heap, by 2.0 eV.", "energies_eV": {"binding per atom, against lone adatoms": {"r²SCAN+rVV10": 0.18, "RPBE": 0.25, "PBEsol": 0.32}, "binding of the last atom, against a lone adatom": {"r²SCAN+rVV10": 0.42, "RPBE": 0.47, "PBEsol": 0.57}, "energy per atom over the bulk metal": {"r²SCAN+rVV10": -0.15, "RPBE": -0.11, "PBEsol": -0.14}, "binding per atom, against free atoms": {"r²SCAN+rVV10": 5.03, "RPBE": 4.93, "PBEsol": 5.97}}, "agreement_on_the_sign": {"binding per atom, against lone adatoms": "all 3 methods agree"}, "forms_not_found": {"heaped": "Of the heaped structures that r²SCAN+rVV10 followed, 1 became flat."}, "structures_in_r²SCAN+rVV10": {"surface_cell_ang": [[10.89, -7.7], [7.26, 10.27]], "flat": {"shape": "planar", "raised_atoms": 0, "distances_between_neighbours_ang": [2.81, 2.81, 3.12], "each_atom's_nearest_in_the_slab_ang": ["Mo 2.55, Mo 2.55, Mo 2.93", "Mo 2.53, Mo 2.58", "Mo 2.53, Mo 2.58"], "heights_over_the_clean_slab's_highest_atom_but_H_ang": [2.05, 2.03, 2.03], "largest_move_of_a_slab_atom_but_H_ang": 0.07, "bader_charge_e": 1.97, "atoms'_Hirshfeld_moments_muB": [0.7, 0.8, 0.8], "moment_of_the_cell_muB": 2.4, "work_function_eV": 3.89, "binding_within_the_cluster_lifted_off_and_frozen_eV": 2.99, "binding_of_that_frozen_cluster_to_the_slab_eV": 12.09, "distance_to_its_periodic_image_ang": 9.5, "atoms_from_its_middle_ang": ["Ti 1.27 -0.90 0.01", "Ti -1.54 -0.82 -0.01", "Ti 0.26 1.72 -0.01"], "nearest_slab_atoms_ang": ["Mo -0.62 0.44 -1.99", "Mo 2.11 0.46 -1.97", "Mo 0.27 -2.14 -1.97", "Mo -2.44 -2.14 -2.04", "Mo 1.20 3.02 -2.04", "Mo 3.01 -2.13 -1.99", "Mo -1.54 3.01 -1.98", "Mo -3.35 0.44 -1.98"]}}, "lone_adatom": {"binding_against_the_free_atom_eV": {"r²SCAN+rVV10": 4.84, "RPBE": 4.67, "PBEsol": 5.64}, "in_r²SCAN+rVV10": {"each_atom's_nearest_in_the_slab_ang": ["Mo 2.53, Mo 2.53, Mo 2.90, Mo 2.90"], "heights_over_the_clean_slab's_highest_atom_but_H_ang": [1.97], "largest_move_of_a_slab_atom_but_H_ang": 0.08, "bader_charge_e": 0.76, "atoms'_Hirshfeld_moments_muB": [1.2], "moment_of_the_cell_muB": 1.3, "work_function_eV": 4.29}}, "free_atom's_unpaired_electrons": {"r²SCAN+rVV10": 4.0, "RPBE": 3.7, "PBEsol": 4.0}, "bulk_metal_cohesive_energy_eV": {"r²SCAN+rVV10": 4.87, "RPBE": 4.81, "PBEsol": 5.82}, "clean_slab_in_r²SCAN+rVV10": {"work_function_eV": 4.75}, "other_runs": "Those of the lone adatom, the clean slab and the other references are in this pair's record of two atoms, and each smaller cluster's in its own.", "run_times": ["search for a cluster's structures on the learned potential PET-MAD-S v1.6.0 (99 atoms): 392 s on 8 vCPUs (AMD EPYC).", "search for a cluster's structures on the learned potential PET-OMat-S v1.0.0 (99 atoms): 337 s on 8 vCPUs (AMD EPYC).", "r²SCAN+rVV10 points of a first look at a cluster (first steps chosen on PET-MAD-S v1.6.0, corrected to them), in the DFT code, 2 runs (99 atoms): 427 to 835 s each on 16 vCPUs (Intel Xeon).", "r²SCAN+rVV10 points of a first look at a cluster (first steps chosen on PET-OMat-S v1.0.0, corrected to them), in the DFT code, 4 runs (99 atoms): 369 to 1,096 s each on 16 vCPUs (AMD EPYC, Intel Xeon).", "r²SCAN+rVV10 points that relax a cluster (first steps chosen on PET-MAD-S v1.6.0, corrected to them), in the DFT code (99 atoms): 547 s on 16 vCPUs (AMD EPYC).", "r²SCAN+rVV10 points that relax a cluster (first steps chosen on PET-OMat-S v1.0.0, corrected to them), in the DFT code (99 atoms): 1,974 s on 16 vCPUs (AMD EPYC).", "r²SCAN+rVV10 points that relax a cluster, with the search for lower states (first steps chosen on PET-OMat-S v1.0.0, corrected to them), in the DFT code (99 atoms): 2,046 s on 32 vCPUs (AMD EPYC 9755).", "RPBE points that relax a cluster, with the search for lower states (first steps chosen on PET-OMat-S v1.0.0, corrected to them), in the DFT code (99 atoms): 996 s on 32 vCPUs (AMD EPYC 9755).", "PBEsol points that relax a cluster, with the search for lower states (first steps chosen on PET-OMat-S v1.0.0, corrected to them), in the DFT code (99 atoms): 572 s on 32 vCPUs (Intel Xeon).", "r²SCAN+rVV10 single points of a cluster lifted off its slab, with the search for lower states, in the DFT code (3 atoms): 747 s on 8 vCPUs (AMD EPYC 9755)."]}